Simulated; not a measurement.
{"series": "Paramagnetic pairs with N on a site of O in hafnon, HfSiO₄, at the charge +3", "what_changes": "its partner (a small v is a vacancy)", "about": "These values are gathered from the members' own records, and the series may have further members that aren't given here. A pair of members is compared in the methods that have both. The methods disagree on it if two put it in opposite orders, each by more than any stated margin, and it's otherwise too close to tell if one is within that margin. Signs are counted likewise. A percentage is null where the mean size is within the margin. Agreement between methods doesn't show that they're right.", "quantities": [{"quantity": "the principal hyperfine coupling of ¹⁷⁷Hf, for the shell and along the axis where it's largest in HSE06, in MHz", "methods_and_checks": ["These are calculated by DFT in VASP, in HSE06, a dielectric-dependent PBE0, r²SCAN and PBEsol, all at HSE06's static structure, with no spin–orbit coupling. Even in the hybrids, a small isotropic part can be off by tens of per cent or more for that reason, as each record's tests on radicals show. Each cell has one k-point. For the same spin density a coupling goes as 1/S. Against measured couplings, HSE06's median error in size was 7% for nuclei other than transition-metal guests' own, which passed our check, and 39% for those, which missed it: d³ and d⁵ ions were too small, and the d⁷ and d⁸ ions of Co, Ni and Cu too large."], "members": [{"member": "Al_Si, S = 1/2", "HSE06": 27.3, "DD-PBE0": 27.0, "r²SCAN": 28.8, "PBEsol": 34.4}, {"member": "B_Si, S = 1/2", "HSE06": 25.3, "DD-PBE0": 24.9, "r²SCAN": 26.9, "PBEsol": 32.4}], "agreement": {"margin": 1.0, "all methods": {"on_each_member's_sign": {"agree": 2, "disagree": 0}, "on_each_pair's_order": {"agree": 1, "disagree": 0}}, "DD-PBE0 against HSE06": {"on_each_member's_sign": {"agree": 2, "disagree": 0}, "on_each_pair's_order": {"agree": 1, "disagree": 0}, "mean_difference": -0.35, "mean_absolute_difference_as_percent_of_the_mean_size": 1.3, "mean_absolute_difference_in_changes_between_members_as_percent_of_their_mean_size": 5.0}, "r²SCAN against HSE06": {"on_each_member's_sign": {"agree": 2, "disagree": 0}, "on_each_pair's_order": {"agree": 1, "disagree": 0}, "mean_difference": 1.55, "mean_absolute_difference_as_percent_of_the_mean_size": 5.9, "mean_absolute_difference_in_changes_between_members_as_percent_of_their_mean_size": 5.0}, "PBEsol against HSE06": {"on_each_member's_sign": {"agree": 2, "disagree": 0}, "on_each_pair's_order": {"agree": 1, "disagree": 0}, "mean_difference": 7.1, "mean_absolute_difference_as_percent_of_the_mean_size": 27.0, "mean_absolute_difference_in_changes_between_members_as_percent_of_their_mean_size": 0.0}}}, {"quantity": "the principal hyperfine coupling of ¹⁷O, for the shell and along the axis where it's largest in HSE06, in MHz", "methods_and_checks": ["These are calculated by DFT in VASP, in HSE06, a dielectric-dependent PBE0, r²SCAN and PBEsol, all at HSE06's static structure, with no spin–orbit coupling. Even in the hybrids, a small isotropic part can be off by tens of per cent or more for that reason, as each record's tests on radicals show. Each cell has one k-point. For the same spin density a coupling goes as 1/S. Against measured couplings, HSE06's median error in size was 7% for nuclei other than transition-metal guests' own, which passed our check, and 39% for those, which missed it: d³ and d⁵ ions were too small, and the d⁷ and d⁸ ions of Co, Ni and Cu too large."], "members": [{"member": "Al_Si, S = 1/2", "HSE06": -104.0, "DD-PBE0": -105.0, "r²SCAN": -107.0, "PBEsol": -84.8}, {"member": "B_Si, S = 1/2", "HSE06": -102.0, "DD-PBE0": -103.0, "r²SCAN": -105.0, "PBEsol": -82.6}], "agreement": {"margin": 1.0, "all methods": {"on_each_member's_sign": {"agree": 2, "disagree": 0}, "on_each_pair's_order": {"agree": 1, "disagree": 0}}, "DD-PBE0 against HSE06": {"on_each_member's_sign": {"agree": 2, "disagree": 0}, "on_each_pair's_order": {"agree": 1, "disagree": 0}, "mean_difference": -1.0, "mean_absolute_difference_as_percent_of_the_mean_size": 1.0, "mean_absolute_difference_in_changes_between_members_as_percent_of_their_mean_size": 0.0}, "r²SCAN against HSE06": {"on_each_member's_sign": {"agree": 2, "disagree": 0}, "on_each_pair's_order": {"agree": 1, "disagree": 0}, "mean_difference": -3.0, "mean_absolute_difference_as_percent_of_the_mean_size": 2.9, "mean_absolute_difference_in_changes_between_members_as_percent_of_their_mean_size": 0.0}, "PBEsol against HSE06": {"on_each_member's_sign": {"agree": 2, "disagree": 0}, "on_each_pair's_order": {"agree": 1, "disagree": 0}, "mean_difference": 19.3, "mean_absolute_difference_as_percent_of_the_mean_size": 18.7, "mean_absolute_difference_in_changes_between_members_as_percent_of_their_mean_size": 10.0}}}, {"quantity": "the principal hyperfine coupling of ²⁹Si, for the shell and along the axis where it's largest in HSE06, in MHz", "methods_and_checks": ["These are calculated by DFT in VASP, in HSE06, a dielectric-dependent PBE0, r²SCAN and PBEsol, all at HSE06's static structure, with no spin–orbit coupling. Even in the hybrids, a small isotropic part can be off by tens of per cent or more for that reason, as each record's tests on radicals show. Each cell has one k-point. For the same spin density a coupling goes as 1/S. Against measured couplings, HSE06's median error in size was 7% for nuclei other than transition-metal guests' own, which passed our check, and 39% for those, which missed it: d³ and d⁵ ions were too small, and the d⁷ and d⁸ ions of Co, Ni and Cu too large."], "members": [{"member": "Al_Si, S = 1/2", "HSE06": -0.98, "DD-PBE0": -0.96, "r²SCAN": -1.11, "PBEsol": -0.99}, {"member": "B_Si, S = 1/2", "HSE06": -0.89, "DD-PBE0": -0.87, "r²SCAN": -1.0, "PBEsol": -0.91}], "agreement": {"margin": 1.0, "all methods": {"on_each_member's_sign": {"agree": 0, "disagree": 0, "too_close_to_tell": 2}, "on_each_pair's_order": {"agree": 0, "disagree": 0, "too_close_to_tell": 1}}, "DD-PBE0 against HSE06": {"on_each_member's_sign": {"agree": 0, "disagree": 0, "too_close_to_tell": 2}, "on_each_pair's_order": {"agree": 0, "disagree": 0, "too_close_to_tell": 1}, "mean_difference": 0.02, "mean_absolute_difference_as_percent_of_the_mean_size": null, "mean_absolute_difference_in_changes_between_members_as_percent_of_their_mean_size": null}, "r²SCAN against HSE06": {"on_each_member's_sign": {"agree": 0, "disagree": 0, "too_close_to_tell": 2}, "on_each_pair's_order": {"agree": 0, "disagree": 0, "too_close_to_tell": 1}, "mean_difference": -0.12, "mean_absolute_difference_as_percent_of_the_mean_size": null, "mean_absolute_difference_in_changes_between_members_as_percent_of_their_mean_size": null}, "PBEsol against HSE06": {"on_each_member's_sign": {"agree": 0, "disagree": 0, "too_close_to_tell": 2}, "on_each_pair's_order": {"agree": 0, "disagree": 0, "too_close_to_tell": 1}, "mean_difference": -0.015, "mean_absolute_difference_as_percent_of_the_mean_size": null, "mean_absolute_difference_in_changes_between_members_as_percent_of_their_mean_size": null}}}]}